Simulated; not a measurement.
{"formula": "Sr4Si2O7F2", "space_group": "P2_1/c", "property": "Bader charges", "method": {"name": "r²SCAN, with Bader's analysis of the density", "program": "our DFT code", "known_error": "In our tests on over 100 crystals, our DFT code's and VASP's mean charges of an element differed by 0.01 e in the median, and by about 0.3 e at most, in perchlorates, where our DFT code's match a calculation with all the electrons."}, "notes": ["Sites are numbered by element in the order of the structure's list, and are given only where an element's atoms differ by 0.05 e or more.", "A Bader charge is not an oxidation state: in a salt it's usually smaller, and in an alloy it also counts how the atoms share the space.", "Our own script averages the atoms' charges, and gives any maximum of the density on a bond between two like atoms of a non-metal or metalloid to those atoms.", "The remaining notes are on the crystal's structure and ground state.", "The gap in r²SCAN is typically 20 to 30% too narrow, by our tests."], "structure": {"cell": {"a": 7.951, "b": 11.092, "c": 11.314, "beta": 110.26}, "sites": [["Sr", "4e", 0.0297, 0.0885, 0.3051], ["Sr", "4e", 0.1692, 0.6363, 0.5795], ["Sr", "4e", 0.3371, 0.1361, 0.9192], ["Sr", "4e", 0.4669, 0.5767, 0.181], ["Si", "4e", 0.1474, 0.199, 0.6288], ["Si", "4e", 0.2654, 0.7, 0.8668], ["O", "4e", 0.06, 0.7268, 0.8708], ["O", "4e", 0.132, 0.2329, 0.4859], ["O", "4e", 0.1999, 0.06, 0.6691], ["O", "4e", 0.2684, 0.2115, 0.2389], ["O", "4e", 0.2793, 0.5609, 0.8276], ["O", "4e", 0.2721, 0.7111, 0.2543], ["O", "4e", 0.3954, 0.7343, 0.0076], ["F", "4e", 0.0746, 0.0061, 0.9013], ["F", "4e", 0.4265, 0.503, 0.6034]], "relaxed_in": "r²SCAN", "starting_structure": "a guess, made by putting other elements into another crystal's structure, and relaxing or resizing it with learned potentials"}, "values": {"mean_charges_e": {"Sr": 1.67, "Si": 3.3, "O": -1.65, "F": -0.86}, "charges_of_unlike_sites_e": {"O1": -1.72, "O2": -1.64, "O3": -1.65, "O4": -1.64, "O5": -1.65, "O6": -1.64, "O7": -1.64}, "mean_basin_volumes_Å3": {"Sr": 17.2, "Si": 2.9, "O": 18.4, "F": 15.3}}, "ground_state": {"method": "r²SCAN", "program": "our DFT code", "energy_above_hull_meV_per_atom": 0, "magnetic_order": "none"}, "run_times": {"this_property": ["Our DFT code, r²SCAN single point with Bader charges (60 atoms, 48 k-points): 46 s on 16 vCPUs (AMD EPYC)."]}}